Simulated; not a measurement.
{"series": "Adsorption of OHx on TiN(111), with a full layer of F in the places of the next N", "what_changes": "the number of H", "about": "These values are gathered from the members' own records, and the series may have further members that aren't given here. A pair of members is compared in the methods that have both. The methods disagree on it if two put it in opposite orders, each by more than any stated margin, and it's otherwise too close to tell if one is within that margin. Signs are counted likewise. A percentage is null where the mean size is within the margin. Agreement between methods doesn't show that they're right.", "quantities": [{"quantity": "adsorption energy, in eV", "methods_and_checks": ["Plane-wave PAW DFT, with one adsorbate in a periodic slab's cell. A learned potential proposed the poses, r²SCAN+rVV10 relaxed the best, and the other functionals took its lowest structure, which they relaxed again on metals and left as it was elsewhere, so another form may be lower in them. Each value is for the lowest structure found in which the adsorbate stays whole, counted from the clean slab and the free adsorbate, and is negative for binding. A member that reacted in every start, or in effect in its lowest structure, is missing. Reactions weren't searched for and no barrier was calculated, so a member with no remark on a lower product may be only metastable too. Members can also differ in their cell, as each one's coverage shows, and unlike surfaces in their slab's thickness and in how fully they're ended."], "members": [{"member": "O", "note": "1.1 per nm²; O bonded to the surface's Ti at 1.93 Å, with 5 Ti–F bonds of the slab opened; its class is unchecked against measurements", "r²SCAN+rVV10": -6.18, "rev-vdW-DF2": -5.99, "vdW-DF2": -5.78, "RPBE": -5.3}, {"member": "OH", "note": "1.1 per nm²; O bonded to the surface's Ti at 2.11 Å, with 4 Ti–F bonds of the slab opened; the search also met a lower product of a reaction, at -3.78 eV in r²SCAN+rVV10; its class is unchecked against measurements", "r²SCAN+rVV10": -3.42, "rev-vdW-DF2": -3.24, "vdW-DF2": -3.04, "RPBE": -2.55}, {"member": "H2O", "note": "1.1 per nm²; no bond to the surface; its class is unchecked against measurements", "r²SCAN+rVV10": -0.15, "rev-vdW-DF2": -0.11, "vdW-DF2": -0.14}], "agreement": {"margin": 0.05, "all methods": {"on_each_member's_sign": {"agree": 3, "disagree": 0}, "on_each_pair's_order": {"agree": 3, "disagree": 0}}, "rev-vdW-DF2 against r²SCAN+rVV10": {"on_each_member's_sign": {"agree": 3, "disagree": 0}, "on_each_pair's_order": {"agree": 3, "disagree": 0}, "mean_difference": 0.137, "mean_absolute_difference_as_percent_of_the_mean_size": 4.2, "mean_absolute_difference_in_changes_between_members_as_percent_of_their_mean_size": 2.5}, "vdW-DF2 against r²SCAN+rVV10": {"on_each_member's_sign": {"agree": 3, "disagree": 0}, "on_each_pair's_order": {"agree": 3, "disagree": 0}, "mean_difference": 0.263, "mean_absolute_difference_as_percent_of_the_mean_size": 8.1, "mean_absolute_difference_in_changes_between_members_as_percent_of_their_mean_size": 6.5}, "RPBE against r²SCAN+rVV10": {"on_each_member's_sign": {"agree": 2, "disagree": 0}, "on_each_pair's_order": {"agree": 1, "disagree": 0}, "mean_difference": 0.875, "mean_absolute_difference_as_percent_of_the_mean_size": 18.2, "mean_absolute_difference_in_changes_between_members_as_percent_of_their_mean_size": 0.4}}}]}